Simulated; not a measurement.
{"formula": "CaLuGaO4", "space_group": "Pnma", "property": "effective masses", "method": {"name": "r²SCAN without spin–orbit coupling or phonons, as the bare bands' conductivity masses, averaged over each edge's carriers at 300 K", "program": "The DFT code and BoltzTraP2 26.3.1", "known_error": "In our tests against HSE06 with spin–orbit coupling, r²SCAN's mean masses were 8% off for the electrons of 12 semiconductors and 13% off for the holes of nine, which were mostly too light."}, "notes": ["A carrier's mass is the harmonic mean over directions.", "The distance to the next band is the least at one k-point, among the states within 0.1 eV of the edge.", "r²SCAN puts lutetium's filled 4f level too high, so it may form the valence top here or mix into it, where a real crystal's doesn't.", "The remaining notes are on the crystal's structure and ground state.", "The gap in r²SCAN is typically 20 to 30% too narrow, by our tests."], "structure": {"cell": {"a": 11.199, "b": 6.47, "c": 5.262}, "sites": [["Ca", "4a", 0, 0, 0], ["Lu", "4c", 0.2223, 0.25, 0.4982], ["Ga", "4c", 0.4005, 0.25, 0.944], ["O", "4c", 0.0528, 0.25, 0.7004], ["O", "4c", 0.3968, 0.25, 0.2862], ["O", "8d", 0.1731, 0.5301, 0.2713]], "relaxed_in": "r²SCAN", "starting_structure": "a guess, made by putting other elements into another crystal's structure, and relaxing or resizing it with learned potentials"}, "values": {"electron_mass_mₑ": 0.43, "electron_masses_by_direction_mₑ": {"along b": 0.4, "along a": 0.43, "along c": 0.44}, "electron_density_of_states_mass_mₑ": 0.42, "effective_density_of_conduction_states_at_300_K_per_cm3": 6.8e+18, "conduction_bottom_at": "Γ", "distance_to_the_next_conduction_band_eV": 1.15, "hole_mass_mₑ": 2.3, "hole_masses_by_direction_mₑ": {"along a": 1.6, "along b": 2.5, "along c": 3.3}, "hole_density_of_states_mass_mₑ": 2.4, "effective_density_of_valence_states_at_300_K_per_cm3": 9.3e+19, "valence_top_at": "Γ", "distance_to_the_next_valence_band_eV": 0.01}, "ground_state": {"method": "r²SCAN", "program": "dft", "energy_above_hull_meV_per_atom": 0, "magnetic_order": "none"}, "run_times": {"this_property": ["r²SCAN single point with band energies, 6 runs (28 atoms, 24 k-points): from 12 s (bands at 36 k-points) to 80 s (bands at 320 k-points) on 16 vCPUs, summing to 3.8 min.", "BoltzTraP2, band interpolation and Boltzmann transport (28 atoms, 9 bands, 338 irreducible k-points): 10 s on 4 vCPUs (Intel Xeon).", "Together these used 61 vCPU-minutes."]}}